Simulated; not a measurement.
{"series": "Ordered monolayers: R = octyl; bare W(110); 4.72 molecules per nm²", "what_changes": "the head", "about": "These values are gathered from the members' own records, and the series may have further members that aren't given here. A pair of members is compared in the methods that have both. The methods disagree on it if two put it in opposite orders, each by more than any stated margin, and it's otherwise too close to tell if one is within that margin. Signs are counted likewise. A percentage is null where the mean size is within the margin. Agreement between methods doesn't show that they're right.", "quantities": [{"quantity": "the energy of the equation, per molecule, in eV", "members": [{"member": "R–COOH → RCOO* + ½ H₂", "note": "A carboxylate has bent over, and binds through its carbon too, with two single C–O bonds. Its dipole is unlike the upright form's.", "rev-vdW-DF2": -2.81, "r²SCAN+rVV10": -2.96, "optB88-vdW": -3.08}, {"member": "R–NH₂ → RNH₂*", "rev-vdW-DF2": -1.7, "r²SCAN+rVV10": -1.76, "optB88-vdW": -1.95, "BEEF-vdW": -1.29}, {"member": "R–OH → RO* + ½ H₂", "rev-vdW-DF2": -2.13, "r²SCAN+rVV10": -2.21, "optB88-vdW": -2.41, "BEEF-vdW": -1.7}, {"member": "R–PO(OH)₂ → RPO₃* + H₂", "rev-vdW-DF2": -4.0, "r²SCAN+rVV10": -4.19, "optB88-vdW": -4.39, "BEEF-vdW": -3.45}, {"member": "R–PO(OH)₂ → RPO₃H* + ½ H₂", "rev-vdW-DF2": -3.43, "r²SCAN+rVV10": -3.68, "optB88-vdW": -3.78, "BEEF-vdW": -2.76}, {"member": "R–SH → RS* + ½ H₂", "rev-vdW-DF2": -2.96, "r²SCAN+rVV10": -3.13, "optB88-vdW": -3.13, "BEEF-vdW": -2.53}, {"member": "R–SO₃H → RSO₃* + ½ H₂", "rev-vdW-DF2": -3.1, "r²SCAN+rVV10": -3.36, "optB88-vdW": -3.46, "BEEF-vdW": -2.55}]}, {"quantity": "the change of work function, in eV"}]}